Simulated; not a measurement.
{"material": "Pbcm TlF(001) on Pnnm OsP₂(001)", "family": "junctions of semiconductors and insulators", "design": {"substrate": "OsP2", "film": "TlF", "fit": 1}, "method": "One abrupt interface between two stoichiometric slabs in vacuum, at 0 K, with the film strained to the substrate. Indices are on the axes of each space group's standard setting. Each crystal was relaxed beforehand in r²SCAN+rVV10 in VASP. The learned potential PET-MAD ranked its faces and endings, and with D3 chose the arrangement, and but for magnetic metals and some other magnets set the film's thinning and inner displacements and each slab's far face, which DFT holds as they are. r²SCAN+rVV10 in our DFT code (PAW, 480 eV, dipole correction) relaxed up to 6 Å on each side of the interface, and the same atoms of each slab alone, for up to three pairs of endings. The values are those of the pair with the highest work of separation less the cost of its two cuts, which is the potential's less what the bare slabs gain in DFT. Band edges are those of the unstrained bulk crystals in HSE06, plus any spin–orbit shift from r²SCAN in VASP, lined up by the atoms' potentials in each slab's middle, and followed to the interface along any field there.", "check_against_measurements": {"summary": "The valence offsets were compared with published measurements on 103 pairs, whatever face was measured, and the conduction offsets on 40, many of them derived from measured gaps. They were 0.91 and 0.93 eV off (root mean square). Half of the valence offsets were within 0.38 eV, but 19 missed by over 1 eV, and the worst by 3.9 eV. Sorted afterwards, those with a face that is said to be made neutral by a partly filled plane, or with a warning of a field, did no better than predicting no change, and those with a gap of over 6 eV were about 1.2 eV off. The work and the dipole are unchecked. About a fifth of the library was added after this comparison: most of its magnets, ordered alloys and semimetals, every crystal of over 24 atoms, and those with Pr, Nd or a noble gas.", "properties": {"valence offset": {"bar": "missed, with a mean error in a change of 0.92 eV, against a bar of 0.35 and 1.76 for predicting no change", "least_change_taken_as_resolved": "0.95 eV"}, "conduction offset": {"bar": "missed, with a mean error in a change of 0.70 eV, against a bar of 0.35 and 1.42 for predicting no change", "least_change_taken_as_resolved": "0.95 eV"}}}, "warnings": ["Nothing tests how far the two crystals would react in time, or whether this interface could be grown. Other faces, endings or oxygen contents can give very different values."], "caution": "Some of these results are doubtful; see the notes after them.", "substrate": {"formula": "OsP2", "space_group": "Pnnm", "lattice_lengths_A": [5.088, 5.895, 2.931], "face": "(001)", "cells_in_the_ending": 1, "outer_planes_before_relaxing": "OsP₂, OsP₂ at 1.5 Å, OsP₂ at 2.9 Å", "on_the_relaxed_bare_face": "each element's outermost atom lies at a depth of 0.0 Å for P and 0.1 Å for Os", "hse06_gap_eV": 1.38, "r2scan_rvv10_gap_without_spin_orbit_coupling_eV": 0.92, "spin_orbit_coupling_included": true, "bare_ionisation_energy_eV": 5.7, "bare_electron_affinity_eV": 4.32}, "film": {"formula": "TlF", "space_group": "Pbcm", "lattice_lengths_A": [6.046, 5.356, 5.044], "face": "(001)", "cells_in_the_ending": 1, "outer_planes_before_relaxing": "Tl₂F₂, Tl₂F₂ at 2.5 Å", "on_the_relaxed_bare_face": "each element's outermost atom lies at a depth of 0.0 Å for Tl and 0.2 Å for F", "note": "The lattice lengths are the unstrained crystal's, and the bare levels the strained film's.", "hse06_gap_eV": 3.49, "r2scan_rvv10_gap_without_spin_orbit_coupling_eV": 3.12, "spin_orbit_coupling_included": true, "bare_ionisation_energy_eV": 6.23, "bare_electron_affinity_eV": 2.73}, "fit": "1 cell of TlF(001) on 1 of OsP₂(001), with [010] along [100], in 30.0 Å² and 80 atoms; the film is strained by −2.5% and −5.0% in the plane and +3.5% along its normal", "values": {"valence_offset_eV": -1.73, "conduction_offset_eV": 0.39, "work_of_separation_J_per_m2": 0.91, "shortest_distance_across_A": 2.12, "interface_dipole_eV": -1.2, "alignment": "straddling (type I), with the lower conduction edge in OsP₂ and the higher valence edge in OsP₂"}, "standard_errors": {}, "definitions": {"valence_offset_eV": "The film's valence edge less the substrate's.", "conduction_offset_eV": "The film's conduction edge less the substrate's.", "work_of_separation_J_per_m2": "The energy to part the interface into two relaxed slabs, with the film still strained.", "shortest_distance_across_A": "The shortest distance between an atom of the substrate and one of the film.", "interface_dipole_eV": "How far joining raises the film's levels against the substrate's, from where a common vacuum level puts them."}, "search": ["the learned potential PET-MAD, with D3's dispersion, relaxed 32 placings, and has a work of separation of 0.90 J/m² for this one", "OsP₂ ends, before relaxing and in one cell of its face, in OsP₂, OsP₂ at 1.5 Å, OsP₂ at 2.9 Å", "TlF ends, before relaxing and in one cell of its face, in Tl₂F₂, Tl₂F₂ at 2.5 Å"], "other_endings": [], "bonding": "shortest distance across 2.12 Å (F–Os, the film's atom first); contacts within 1.17 times their covalent radii and 0.7 Å of both atoms' shortest: F–Os 3.3 per nm² at 2.12 Å, Tl–P 3.3 per nm² at 2.92 Å", "structure": {"cell_A": [[5.088, 0.0, 0.0], [0.0, 5.895, 0.0], [0.0, 0.0, 56.0]], "symbols": "Os P P Os P P Os P P Os P P Os P P Os P P Os P P Os P P Os P P Os P P Os P P Os P P Os P P Os P P Os P P Os P P Tl Tl F F Tl Tl F F Tl Tl F F Tl Tl F F Tl Tl F F Tl Tl F F Tl Tl F F Tl Tl F F", "substrate_atoms": 48, "positions_from_the_learned_potential_A": [[2.54, 2.95, 6.63], [1.76, 5.11, 6.61], [3.32, 0.79, 6.61], [0.01, 5.89, 7.99], [4.25, 3.68, 7.92], [0.84, 2.21, 7.92], [2.54, 2.95, 9.46], [1.73, 5.14, 9.44], [3.37, 0.75, 9.44], [0.0, 5.89, 10.87], [4.26, 3.68, 10.89], [0.83, 2.21, 10.89], [2.54, 2.95, 12.34], [1.72, 5.15, 12.34], [3.37, 0.75, 12.34], [0.0, 0.0, 13.8], [4.26, 3.7, 13.8], [0.83, 2.2, 13.8], [2.54, 2.95, 15.27], [1.72, 5.15, 15.27], [3.37, 0.75, 15.27], [0.0, 0.0, 16.74], [4.26, 3.7, 16.74], [0.83, 2.2, 16.74], [2.54, 2.95, 18.2], [1.72, 5.15, 18.2], [3.37, 0.75, 18.2], [0.0, 0.0, 19.67], [4.26, 3.7, 19.67], [0.83, 2.2, 19.67], [2.54, 2.95, 21.13], [1.72, 5.15, 21.13], [3.37, 0.75, 21.13], [0.0, 0.0, 22.6], [4.26, 3.7, 22.6], [0.83, 2.2, 22.6], [2.54, 2.95, 24.06], [1.71, 5.16, 24.05], [3.37, 0.74, 24.05], [0.0, 0.0, 25.48], [4.28, 3.69, 25.48], [0.82, 2.19, 25.49], [2.54, 2.94, 26.95], [1.7, 5.16, 26.99], [3.4, 0.72, 27.04], [0.02, 5.86, 28.35], [4.29, 3.71, 28.22], [0.78, 2.17, 28.3], [3.85, 3.4, 49.39], [1.3, 0.53, 49.38], [1.34, 4.03, 49.23], [3.88, 5.8, 49.23], [3.81, 0.59, 46.72], [1.27, 3.34, 46.72], [1.22, 5.79, 46.8], [3.76, 4.04, 46.81], [3.91, 3.34, 44.09], [1.36, 0.59, 44.08], [1.51, 4.08, 44.08], [4.05, 5.76, 44.09], [3.75, 0.59, 41.47], [1.2, 3.34, 41.48], [1.06, 5.76, 41.48], [3.6, 4.08, 41.47], [3.91, 3.34, 38.86], [1.36, 0.59, 38.86], [1.51, 4.08, 38.86], [4.05, 5.76, 38.86], [3.75, 0.59, 36.25], [1.2, 3.34, 36.25], [1.06, 5.76, 36.26], [3.6, 4.08, 36.25], [3.83, 3.28, 33.64], [1.27, 0.54, 33.67], [1.36, 4.05, 33.59], [3.92, 5.72, 33.6], [3.46, 0.34, 30.73], [1.19, 3.04, 31.05], [1.09, 5.39, 30.16], [3.61, 3.81, 31.14]], "relaxed_positions_A": [[2.54, 2.95, 6.63], [1.76, 5.11, 6.61], [3.32, 0.79, 6.61], [0.01, 5.89, 7.99], [4.25, 3.68, 7.92], [0.84, 2.21, 7.92], [2.54, 2.95, 9.46], [1.73, 5.14, 9.44], [3.37, 0.75, 9.44], [0.0, 5.89, 10.87], [4.26, 3.68, 10.89], [0.83, 2.21, 10.89], [2.54, 2.95, 12.34], [1.72, 5.15, 12.34], [3.37, 0.75, 12.34], [0.0, 0.0, 13.8], [4.26, 3.7, 13.8], [0.83, 2.2, 13.8], [2.54, 2.95, 15.27], [1.72, 5.15, 15.27], [3.37, 0.75, 15.27], [0.0, 0.0, 16.74], [4.26, 3.7, 16.74], [0.83, 2.2, 16.74], [2.54, 2.95, 18.2], [1.72, 5.15, 18.2], [3.37, 0.75, 18.2], [0.0, 0.0, 19.67], [4.26, 3.7, 19.67], [0.83, 2.2, 19.67], [2.54, 2.95, 21.13], [1.72, 5.15, 21.13], [3.37, 0.75, 21.13], [0.0, 0.0, 22.6], [4.26, 3.7, 22.6], [0.83, 2.2, 22.6], [2.55, 2.94, 24.07], [1.72, 5.15, 24.07], [3.38, 0.75, 24.07], [0.0, -0.0, 25.53], [4.27, 3.7, 25.51], [0.84, 2.19, 25.53], [2.55, 2.94, 27.0], [1.72, 5.14, 27.03], [3.41, 0.74, 27.08], [0.04, 5.84, 28.41], [4.3, 3.69, 28.32], [0.81, 2.18, 28.43], [3.78, 3.42, 49.53], [1.23, 0.54, 49.51], [1.27, 4.04, 49.36], [3.81, 5.82, 49.36], [3.74, 0.61, 46.85], [1.2, 3.36, 46.86], [1.15, 5.81, 46.94], [3.69, 4.06, 46.95], [3.84, 3.36, 44.22], [1.29, 0.61, 44.21], [1.44, 4.09, 44.22], [3.98, 5.77, 44.22], [3.68, 0.61, 41.6], [1.13, 3.36, 41.61], [0.99, 5.77, 41.61], [3.53, 4.09, 41.6], [3.84, 3.36, 39.0], [1.29, 0.61, 38.99], [1.44, 4.09, 38.99], [3.98, 5.77, 39.0], [3.68, 0.61, 36.38], [1.13, 3.36, 36.39], [0.99, 5.77, 36.39], [3.53, 4.09, 36.38], [3.76, 3.28, 33.78], [1.23, 0.55, 33.81], [1.34, 4.08, 33.88], [3.9, 5.72, 33.64], [3.38, 0.3, 30.82], [1.0, 3.02, 31.22], [1.03, 5.42, 30.24], [3.36, 3.87, 31.34]], "largest_force_eV_per_A": 0.044}, "notes_on_the_results": {"warnings": ["Alone, the slab of OsP₂ has states deep in its gap, as a face that isn't fully reconstructed does. Its bare levels, the dipole and the work may therefore be far from a real surface's, and so may the line-up where the crystals hardly bond.", "The joined cell has next to no gap in r²SCAN, so the offsets depend on how the states there are filled."]}, "run_times": ["structure search with the learned potential PET-MAD and D3 (80 atoms): 156 s on 16 vCPUs (AMD EPYC).", "r²SCAN+rVV10 potentials and edges of a bulk crystal in our DFT code, 2 runs (6 to 8 atoms): 4 to 11 s each on 16 vCPUs (AMD EPYC).", "HSE06 band edges of a bulk crystal in our DFT code, 2 runs (6 to 8 atoms): 7 to 8 s each on 16 vCPUs (AMD EPYC).", "r²SCAN+rVV10 relaxation of a slab in our DFT code, 3 runs (32 to 80 atoms): 28 to 403 s each on 16 vCPUs (Intel Xeon).", "r²SCAN+rVV10 single point of a slab in our DFT code, 3 runs (32 to 80 atoms): 16 to 120 s each on 16 vCPUs (AMD EPYC, Intel Xeon)."]}